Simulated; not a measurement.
{"series": "A film of wurtzite Al₀.₆₇Sc₀.₃₃N (0001), 8 cation planes thick, at the polar bulk's lattice, between two like electrodes, polarised upwards, with one added N atom in the layer of cation plane 4", "what_changes": "both electrodes", "about": "These values are gathered from the members' own records, and the series may have further members that aren't given here. A pair of members is compared in the methods that have both. The methods disagree on it if two put it in opposite orders, each by more than any stated margin, and it's otherwise too close to tell if one is within that margin. Signs are counted likewise. A percentage is null where the mean size is within the margin. Agreement between methods doesn't show that they're right.", "quantities": [{"quantity": "the energy to make the defect, in eV, against half of N₂", "methods_and_checks": ["Each is a shorted, periodic stack at 0 K, relaxed in r²SCAN+rVV10 in VASP from one domain, with interfaces that the learned potential PET-MAD proposed. The other methods are single points on that structure. The electrodes are strained onto the film, by amounts and in cells that can differ between members. An alloy is one ordered arrangement. A stack with an electrode of pure Fe, Co or Ni has collinear spin, and any other has no spin, even if it's magnetic. A defect can trade electrons with the electrodes, and a charged one is then a sheet of charge, which can cost more than a dilute one would. These energies have no measured values to be checked against. Faces of nearly the same energy can have very different barriers, and the search can miss a lower one. Between HfO₂, Hf₀.₅Zr₀.₅O₂ and ZrO₂ on one electrode, beyond the usual shift between those films, 30% of the barriers differed by over 0.25 eV (14% of their mean), and the worst by 2.5 eV, which can reverse the change on switching. So such a difference may come from the face that was found, and not from the film or electrode."], "members": [{"member": "Pt(111)", "note": "There is one in 55 Å², and the atom is 7.1 Å above the bottom cation plane. Its cell has 55 Å², with an electrode strained by up to 2%.", "r²SCAN+rVV10": 3.13, "PBEsol": 2.91, "LDA": 2.46, "RPBE": 3.75}, {"member": "Ti-ended TiN(111)", "note": "There is one in 55 Å², and the atom is 7.8 Å above the bottom cation plane. Its cell has 55 Å², with an electrode strained by up to 6%.", "r²SCAN+rVV10": 2.46, "PBEsol": 2.29, "LDA": 1.85, "RPBE": 3.0}], "agreement": {"margin": 0.05, "all methods": {"on_each_member's_sign": {"agree": 2, "disagree": 0}, "on_each_pair's_order": {"agree": 1, "disagree": 0}}, "PBEsol against r²SCAN+rVV10": {"on_each_member's_sign": {"agree": 2, "disagree": 0}, "on_each_pair's_order": {"agree": 1, "disagree": 0}, "mean_difference": -0.195, "mean_absolute_difference_as_percent_of_the_mean_size": 7.0, "mean_absolute_difference_in_changes_between_members_as_percent_of_their_mean_size": 7.5}, "LDA against r²SCAN+rVV10": {"on_each_member's_sign": {"agree": 2, "disagree": 0}, "on_each_pair's_order": {"agree": 1, "disagree": 0}, "mean_difference": -0.64, "mean_absolute_difference_as_percent_of_the_mean_size": 22.9, "mean_absolute_difference_in_changes_between_members_as_percent_of_their_mean_size": 9.0}, "RPBE against r²SCAN+rVV10": {"on_each_member's_sign": {"agree": 2, "disagree": 0}, "on_each_pair's_order": {"agree": 1, "disagree": 0}, "mean_difference": 0.58, "mean_absolute_difference_as_percent_of_the_mean_size": 20.8, "mean_absolute_difference_in_changes_between_members_as_percent_of_their_mean_size": 11.9}}}]}